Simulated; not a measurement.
{"material": "Pm-3m NbRh₃(110) on Pna2₁ ZnSiN₂(010)", "family": "metals on semiconductors and insulators", "design": {"substrate": "ZnSiN2", "film": "NbRh3", "fit": 1}, "method": "One abrupt interface between two stoichiometric slabs in vacuum, at 0 K, with the film strained to the substrate. Indices are on the axes of each space group's standard setting. Each crystal was relaxed beforehand in r²SCAN+rVV10 in VASP. The learned potential PET-MAD ranked its faces and endings, and with D3 chose the arrangement, and but for magnetic metals and some other magnets set the film's thinning and inner displacements and each slab's far face, which DFT holds as they are. r²SCAN+rVV10 in our DFT code (PAW, 480 eV, dipole correction) relaxed up to 6 Å on each side of the interface, and the same atoms of each slab alone, for up to three pairs of endings. The values are those of the pair with the highest work of separation less the cost of its two cuts, which is the potential's less what the bare slabs gain in DFT. Band edges are those of the unstrained bulk crystals in HSE06, plus any spin–orbit shift from r²SCAN in VASP, lined up by the atoms' potentials in each slab's middle, and followed to the interface along any field there.", "check_against_measurements": {"summary": "The barriers were compared with published measurements on 249 pairs, whatever face was measured and with a pair's two barriers related by its measured gap, and were 0.45 eV off for electrons and 0.53 for holes (root mean square), with the largest misses on wide gaps. Their differences between two substrates under one metal beat predicting none, though for electrons only narrowly without the gaps of over 5 eV, but those between two metals on one substrate didn't: they were 0.44 eV off against 0.38, though 70% of those measured at 0.2 eV or more had the right sign. The works were compared with those of 62 pairs, mostly from liquid drops on ceramics or glass and then raised by 28% (the median by which the solid metals' calculated surface energies exceed their liquids' measured surface tensions), and were 0.76 J/m² too high on average, most of all on nitrides, SiC and diamond, and their differences were worse than predicting none (1.04 against 0.54 J/m²). The dipole is unchecked. Where two metals' barriers were calculated to differ by 0.65 eV or more, the measured difference was typically a third of that, so a ranking of metals is the calculation's, and may not hold in real contacts. The 25 electron barriers that were calculated at 0.6 eV or less, with 1.5 eV or more for holes, were 0.5 eV too low on average. About a fifth of the library was added after this comparison: most of its magnets, ordered alloys and semimetals, every crystal of over 24 atoms, and those with Pr, Nd or a noble gas. Eleven electron barriers with those metals, seven of them Cr's, were then 0.77 eV off, or 0.43 without Cr on BN, which was 2.2 eV too low. Three more were stopped unfinished.", "properties": {"electron barrier": {"bar": "missed, with an error in a change of substrate of 0.63 eV, against a bar of 0.40 and 1.31 for predicting no change", "least_change_taken_as_resolved": "0.65 eV"}, "hole barrier": {"bar": "missed, with an error in a change of substrate of 0.80 eV, against a bar of 0.40 and 1.71 for predicting no change", "least_change_taken_as_resolved": "0.8 eV"}}, "failed": {"a barrier's change between two metals on one substrate": "an error of 0.44 eV, against a bar of 0.40 and 0.38 for predicting no change", "work of separation": "an error in a change of 1.04 J/m², against a bar of 0.45 and 0.54 for predicting no change"}}, "known_limit": "Against measurements of liquid metals on crystals with a gap, this method's works of separation did worse than predicting no change. They are those of ideal, clean faces, and can be many times the measured ones, above all on diamond, SiC and nitrides.", "warnings": ["Nothing tests how far the two crystals would react in time, or whether this interface could be grown. Other faces, endings or oxygen contents can give very different values."], "caution": "Some of these results are doubtful; see the notes after them.", "substrate": {"formula": "ZnSiN2", "space_group": "Pna2_1", "lattice_lengths_A": [5.229, 6.244, 5.019], "face": "(010)", "cells_in_the_ending": 1, "outer_planes_before_relaxing": "ZnSiN, N at 0.3 Å, ZnSiN at 1.7 Å, N at 1.9 Å", "on_the_relaxed_bare_face": "each element's outermost atom lies at a depth of 0.0 Å for N, 0.3 Å for Zn and 0.5 Å for Si", "hse06_gap_eV": 4.88, "r2scan_rvv10_gap_without_spin_orbit_coupling_eV": 3.86, "spin_orbit_coupling_included": true, "bare_ionisation_energy_eV": 7.28, "bare_electron_affinity_eV": 2.4}, "film": {"formula": "NbRh3", "space_group": "Pm-3m", "lattice_lengths_A": [3.86, 3.86, 3.86], "face": "(110)", "cells_in_the_ending": 1, "outer_planes_before_relaxing": "NbRh, Rh₂ at 1.4 Å, NbRh at 2.7 Å", "on_the_relaxed_bare_face": "each element's outermost atom lies at a depth of 0.0 Å for Rh and 0.1 Å for Nb", "note": "The lattice lengths are the unstrained crystal's, and the bare levels the strained film's.", "bare_work_function_eV": 4.05}, "fit": "4 cells of NbRh₃(110) on 3 of ZnSiN₂(010), with [1-10] along [100], in 78.7 Å² and 224 atoms; the film is strained by −2.5% and −4.2% in the plane and +2.6% along its normal", "values": {"electron_barrier_eV": 2.6, "hole_barrier_eV": 2.28, "work_of_separation_J_per_m2": 2.71, "shortest_distance_across_A": 2.03, "interface_dipole_eV": -0.95}, "standard_errors": {}, "definitions": {"electron_barrier_eV": "The substrate's conduction edge less the Fermi level.", "hole_barrier_eV": "The Fermi level less the substrate's valence edge.", "work_of_separation_J_per_m2": "The energy to part the interface into two relaxed slabs, with the film still strained.", "shortest_distance_across_A": "The shortest distance between an atom of the substrate and one of the film.", "interface_dipole_eV": "How far joining raises the film's levels against the substrate's, from where a common vacuum level puts them."}, "search": ["the learned potential PET-MAD, with D3's dispersion, relaxed 64 placings of 6 pairs of endings, and has a work of separation of 2.90 J/m² for this one", "ZnSiN₂ ends, before relaxing and in one cell of its face, in ZnSiN, N at 0.3 Å, ZnSiN at 1.7 Å, N at 1.9 Å", "NbRh₃ ends, before relaxing and in one cell of its face, in NbRh, Rh₂ at 1.4 Å, NbRh at 2.7 Å"], "other_endings": ["in the same DFT with NbRh₃ ending in Rh, NbRh at 1.4 Å, Rh₂ at 2.7 Å (the cut goes through a plane of Rh₂, and leaves it partly filled, with Rh), which ranks 0.09 J/m² behind: electron barrier 2.22 eV, hole barrier 2.66 eV, dipole −0.53 eV and work of separation 2.91 J/m², with a bare work function of 4.09 eV for NbRh₃ and Nb–N nearest across (its joined cell's furthest atom, of N, moved 0.59 Å)", "in the same DFT with ZnSiN₂ ending in another arrangement of the same planes and NbRh₃ ending in Rh, NbRh at 1.4 Å, Rh₂ at 2.7 Å (the cut goes through a plane of Rh₂, and leaves it partly filled, with Rh), which ranks 0.17 J/m² behind: electron barrier 2.50 eV, hole barrier 2.38 eV, dipole −0.78 eV and work of separation 2.91 J/m², with a bare ionisation energy of 7.25 eV for ZnSiN₂, a bare work function of 4.09 eV for NbRh₃ and Rh–N nearest across (its joined cell's furthest atom, of Rh, moved 0.48 Å)"], "bonding": "shortest distance across 2.03 Å (Nb–N, the film's atom first); contacts within 1.17 times their covalent radii and 0.7 Å of both atoms' shortest: Nb–N 6.4 per nm² at 2.03–2.28 Å, Rh–N 2.5 per nm² at 2.16–2.37 Å, Rh–Si 5.1 per nm² at 2.32–2.66 Å, Rh–Zn 7.6 per nm² at 2.45–2.78 Å, Nb–Zn 1.3 per nm² at 2.73 Å, Nb–Si 2.5 per nm² at 2.74–2.76 Å", "structure": {"cell_A": [[0.0, 5.229, 0.0], [-15.056, 0.0, 0.0], [0.0, 0.0, 44.8]], "symbols": "N Si Zn N N Zn Si N N Si Zn N N Zn Si N N Si Zn N N Zn Si N N Si Zn N N Zn Si N N Si Zn N N Zn Si N N Si Zn N N Zn Si N N Si Zn N N Zn Si N N Si Zn N N Zn Si N N Si Zn N N Zn Si N N Si Zn N N Zn Si N N Si Zn N N Zn Si N N Si Zn N N Zn Si N N Si Zn N N Zn Si N N Si Zn N N Zn Si N N Si Zn N N Zn Si N N Si Zn N N Zn Si N N Si Zn N N Zn Si N N Si Zn N N Zn Si N Rh Rh Nb Rh Rh Rh Nb Rh Rh Rh Nb Rh Rh Rh Nb Rh Rh Rh Nb Rh Rh Rh Nb Rh Rh Rh Nb Rh Rh Rh Nb Rh Rh Rh Nb Rh Rh Rh Nb Rh Rh Rh Nb Rh Rh Rh Nb Rh Rh Rh Nb Rh Rh Rh Nb Rh Rh Rh Nb Rh Rh Rh Nb Rh Rh Rh Nb Rh Rh Rh Nb Rh Rh Rh Nb Rh Rh Rh Nb Rh", "substrate_atoms": 144, "positions_from_the_learned_potential_A": [[-7.02, 2.12, 6.58], [-7.61, 0.68, 7.09], [-10.16, 2.08, 6.87], [-9.24, 0.33, 6.98], [-6.74, 4.92, 8.17], [-7.54, 3.09, 8.26], [-5.0, 4.84, 8.34], [-9.56, 3.18, 8.51], [-9.57, 0.56, 9.75], [-5.03, 2.24, 9.91], [-7.53, 0.45, 9.95], [-6.77, 2.33, 10.06], [-9.27, 2.91, 11.31], [-10.04, 4.79, 11.47], [-7.53, 2.99, 11.46], [-7.05, 4.67, 11.63], [-7.05, 2.05, 12.86], [-7.53, 0.38, 13.02], [-10.04, 2.18, 13.03], [-9.27, 0.29, 13.19], [-6.76, 4.94, 14.42], [-7.53, 3.05, 14.58], [-5.02, 4.85, 14.59], [-9.56, 3.18, 14.75], [-9.56, 0.56, 15.98], [-5.02, 2.23, 16.15], [-7.53, 0.44, 16.15], [-6.76, 2.32, 16.31], [-9.27, 2.91, 17.55], [-10.04, 4.79, 17.71], [-7.53, 2.99, 17.71], [-7.05, 4.67, 17.88], [-7.06, 2.05, 19.1], [-7.55, 0.38, 19.24], [-10.05, 2.17, 19.27], [-9.28, 0.28, 19.44], [-6.76, 4.91, 20.62], [-7.57, 3.06, 20.79], [-5.03, 4.84, 20.78], [-9.58, 3.18, 21.0], [-9.53, 0.57, 22.21], [-5.08, 2.24, 22.36], [-7.55, 0.47, 22.23], [-6.81, 2.33, 22.53], [-9.35, 2.75, 23.84], [-8.88, 0.76, 24.47], [-7.64, 3.02, 23.9], [-7.18, 4.71, 23.95], [-2.0, 2.12, 6.58], [-2.59, 0.68, 7.09], [-5.14, 2.08, 6.87], [-4.22, 0.33, 6.98], [-1.72, 4.92, 8.17], [-2.52, 3.09, 8.26], [-15.04, 4.84, 8.34], [-4.54, 3.18, 8.51], [-4.55, 0.56, 9.75], [-0.01, 2.24, 9.91], [-2.51, 0.45, 9.95], [-1.75, 2.33, 10.06], [-4.25, 2.91, 11.31], [-5.02, 4.79, 11.47], [-2.51, 2.99, 11.46], [-2.03, 4.67, 11.63], [-2.03, 2.05, 12.86], [-2.51, 0.38, 13.02], [-5.02, 2.18, 13.03], [-4.25, 0.29, 13.19], [-1.74, 4.94, 14.42], [-2.51, 3.05, 14.58], [-0.0, 4.85, 14.59], [-4.54, 3.18, 14.75], [-4.54, 0.56, 15.98], [-0.0, 2.23, 16.15], [-2.51, 0.44, 16.15], [-1.74, 2.32, 16.31], [-4.25, 2.91, 17.55], [-5.02, 4.79, 17.71], [-2.51, 2.99, 17.71], [-2.03, 4.67, 17.88], [-2.02, 2.06, 19.11], [-2.5, 0.39, 19.26], [-5.03, 2.17, 19.25], [-4.24, 0.3, 19.41], [-1.73, 4.95, 20.67], [-2.5, 3.07, 20.79], [-15.04, 4.91, 20.89], [-4.55, 3.17, 20.97], [-4.59, 0.58, 22.17], [-14.97, 2.28, 22.42], [-2.56, 0.49, 22.29], [-1.67, 2.33, 22.57], [-4.29, 2.93, 23.7], [-5.02, 4.87, 23.88], [-2.58, 3.1, 23.78], [-2.32, 4.76, 24.04], [-12.03, 2.12, 6.58], [-12.63, 0.68, 7.09], [-0.12, 2.08, 6.87], [-14.26, 0.33, 6.98], [-11.76, 4.92, 8.17], [-12.56, 3.09, 8.26], [-10.02, 4.84, 8.34], [-14.58, 3.18, 8.51], [-14.58, 0.56, 9.75], [-10.05, 2.24, 9.91], [-12.55, 0.45, 9.95], [-11.78, 2.33, 10.06], [-14.29, 2.91, 11.31], [-0.0, 4.79, 11.47], [-12.55, 2.99, 11.46], [-12.07, 4.67, 11.63], [-12.07, 2.05, 12.86], [-12.55, 0.38, 13.02], [-15.06, 2.18, 13.03], [-14.29, 0.29, 13.19], [-11.78, 4.94, 14.42], [-12.55, 3.05, 14.58], [-10.04, 4.85, 14.59], [-14.58, 3.18, 14.75], [-14.58, 0.56, 15.98], [-10.04, 2.23, 16.15], [-12.55, 0.44, 16.15], [-11.78, 2.32, 16.31], [-14.29, 2.91, 17.55], [-15.06, 4.79, 17.71], [-12.55, 2.99, 17.71], [-12.07, 4.67, 17.88], [-12.07, 2.05, 19.11], [-12.55, 0.38, 19.28], [-15.03, 2.2, 19.3], [-14.29, 0.31, 19.44], [-11.79, 4.94, 20.69], [-12.55, 3.05, 20.82], [-10.05, 4.85, 20.86], [-14.56, 3.24, 21.03], [-14.54, 0.63, 22.24], [-10.06, 2.2, 22.36], [-12.56, 0.38, 22.45], [-11.79, 2.26, 22.51], [-14.18, 2.96, 23.85], [-1.24, 1.03, 24.66], [-12.4, 2.84, 24.01], [-12.22, 4.61, 24.21], [-1.26, 3.37, 38.22], [-1.26, 0.74, 38.22], [-14.43, 4.67, 36.99], [-14.43, 2.06, 36.87], [-1.26, 0.74, 35.53], [-1.26, 3.37, 35.53], [-14.43, 2.06, 34.17], [-14.43, 4.67, 34.14], [-1.26, 3.36, 32.78], [-1.26, 0.75, 32.78], [-14.43, 4.67, 31.38], [-14.43, 2.06, 31.38], [-1.25, 0.75, 30.02], [-1.25, 3.36, 30.0], [-14.45, 2.06, 28.66], [-14.45, 4.68, 28.59], [-1.18, 3.34, 27.1], [-1.21, 0.73, 27.2], [-13.98, 4.68, 25.27], [-14.31, 1.94, 25.69], [-5.02, 3.37, 38.22], [-5.02, 0.74, 38.22], [-3.14, 4.67, 36.99], [-3.14, 2.06, 36.87], [-5.02, 0.74, 35.53], [-5.02, 3.37, 35.53], [-3.14, 2.06, 34.17], [-3.14, 4.67, 34.14], [-5.02, 3.36, 32.78], [-5.02, 0.75, 32.78], [-3.14, 4.67, 31.38], [-3.14, 2.06, 31.38], [-5.01, 0.75, 29.99], [-5.02, 3.36, 30.01], [-3.04, 2.06, 28.53], [-3.09, 4.67, 28.65], [-5.01, 3.37, 27.33], [-5.01, 0.74, 27.3], [-3.1, 4.71, 25.98], [-3.32, 2.1, 25.74], [-8.78, 3.37, 38.22], [-8.78, 0.74, 38.22], [-6.9, 4.67, 36.99], [-6.9, 2.06, 36.87], [-8.79, 0.74, 35.53], [-8.79, 3.37, 35.53], [-6.9, 2.06, 34.17], [-6.9, 4.67, 34.14], [-8.79, 3.36, 32.78], [-8.79, 0.75, 32.78], [-6.9, 4.67, 31.38], [-6.9, 2.06, 31.38], [-8.82, 0.75, 29.97], [-8.82, 3.36, 29.98], [-6.95, 2.05, 28.63], [-6.94, 4.67, 28.66], [-8.79, 3.33, 27.16], [-8.82, 0.7, 27.07], [-6.84, 4.69, 25.94], [-6.77, 2.07, 25.89], [-12.55, 3.37, 38.22], [-12.55, 0.74, 38.22], [-10.67, 4.67, 36.99], [-10.67, 2.06, 36.87], [-12.55, 0.74, 35.53], [-12.55, 3.37, 35.53], [-10.67, 2.06, 34.17], [-10.67, 4.67, 34.14], [-12.55, 3.36, 32.78], [-12.55, 0.75, 32.78], [-10.67, 4.67, 31.38], [-10.67, 2.06, 31.38], [-12.54, 0.75, 29.98], [-12.54, 3.36, 29.97], [-10.67, 2.05, 28.52], [-10.67, 4.66, 28.53], [-12.64, 3.36, 27.2], [-12.57, 0.74, 27.21], [-10.9, 4.63, 25.79], [-10.76, 2.1, 25.64]], "relaxed_positions_A": [[-7.02, 2.12, 6.58], [-7.61, 0.68, 7.09], [-10.16, 2.08, 6.87], [-9.24, 0.33, 6.98], [-6.74, 4.92, 8.17], [-7.54, 3.09, 8.26], [-5.0, 4.84, 8.34], [-9.56, 3.18, 8.51], [-9.57, 0.56, 9.75], [-5.03, 2.24, 9.91], [-7.53, 0.45, 9.95], [-6.77, 2.33, 10.06], [-9.27, 2.91, 11.31], [-10.04, 4.79, 11.47], [-7.53, 2.99, 11.46], [-7.05, 4.67, 11.63], [-7.05, 2.05, 12.86], [-7.53, 0.38, 13.02], [-10.04, 2.18, 13.03], [-9.27, 0.29, 13.19], [-6.76, 4.94, 14.42], [-7.53, 3.05, 14.58], [-5.02, 4.85, 14.59], [-9.56, 3.18, 14.75], [-9.56, 0.56, 15.98], [-5.02, 2.23, 16.15], [-7.53, 0.44, 16.15], [-6.76, 2.32, 16.31], [-9.27, 2.91, 17.55], [-10.04, 4.79, 17.71], [-7.53, 2.99, 17.71], [-7.05, 4.67, 17.88], [-7.06, 2.04, 19.1], [-7.56, 0.38, 19.25], [-10.05, 2.17, 19.28], [-9.29, 0.28, 19.44], [-6.77, 4.91, 20.61], [-7.58, 3.05, 20.8], [-5.04, 4.83, 20.78], [-9.59, 3.17, 21.01], [-9.54, 0.56, 22.21], [-5.09, 2.22, 22.34], [-7.56, 0.46, 22.25], [-6.82, 2.32, 22.53], [-9.34, 2.73, 23.86], [-8.83, 0.78, 24.56], [-7.62, 3.02, 23.93], [-7.13, 4.71, 23.98], [-2.0, 2.12, 6.58], [-2.59, 0.68, 7.09], [-5.14, 2.08, 6.87], [-4.22, 0.33, 6.98], [-1.72, 4.92, 8.17], [-2.52, 3.09, 8.26], [-15.04, 4.84, 8.34], [-4.54, 3.18, 8.51], [-4.55, 0.56, 9.75], [-0.01, 2.24, 9.91], [-2.51, 0.45, 9.95], [-1.75, 2.33, 10.06], [-4.25, 2.91, 11.31], [-5.02, 4.79, 11.47], [-2.51, 2.99, 11.46], [-2.03, 4.67, 11.63], [-2.03, 2.05, 12.86], [-2.51, 0.38, 13.02], [-5.02, 2.18, 13.03], [-4.25, 0.29, 13.19], [-1.74, 4.94, 14.42], [-2.51, 3.05, 14.58], [-0.0, 4.85, 14.59], [-4.54, 3.18, 14.75], [-4.54, 0.56, 15.98], [-0.0, 2.23, 16.15], [-2.51, 0.44, 16.15], [-1.74, 2.32, 16.31], [-4.25, 2.91, 17.55], [-5.02, 4.79, 17.71], [-2.51, 2.99, 17.71], [-2.03, 4.67, 17.88], [-2.02, 2.06, 19.11], [-2.5, 0.39, 19.26], [-5.03, 2.17, 19.25], [-4.24, 0.29, 19.41], [-1.74, 4.96, 20.67], [-2.5, 3.08, 20.8], [-15.04, 4.93, 20.89], [-4.56, 3.16, 20.96], [-4.59, 0.57, 22.16], [-14.99, 2.3, 22.45], [-2.56, 0.52, 22.29], [-1.69, 2.37, 22.59], [-4.31, 2.91, 23.68], [-5.01, 4.81, 23.85], [-2.62, 3.11, 23.82], [-2.43, 4.81, 24.06], [-12.03, 2.12, 6.58], [-12.63, 0.68, 7.09], [-0.12, 2.08, 6.87], [-14.26, 0.33, 6.98], [-11.76, 4.92, 8.17], [-12.56, 3.09, 8.26], [-10.02, 4.84, 8.34], [-14.58, 3.18, 8.51], [-14.58, 0.56, 9.75], [-10.05, 2.24, 9.91], [-12.55, 0.45, 9.95], [-11.78, 2.33, 10.06], [-14.29, 2.91, 11.31], [-0.0, 4.79, 11.47], [-12.55, 2.99, 11.46], [-12.07, 4.67, 11.63], [-12.07, 2.05, 12.86], [-12.55, 0.38, 13.02], [-15.06, 2.18, 13.03], [-14.29, 0.29, 13.19], [-11.78, 4.94, 14.42], [-12.55, 3.05, 14.58], [-10.04, 4.85, 14.59], [-14.58, 3.18, 14.75], [-14.58, 0.56, 15.98], [-10.04, 2.23, 16.15], [-12.55, 0.44, 16.15], [-11.78, 2.32, 16.31], [-14.29, 2.91, 17.55], [-15.06, 4.79, 17.71], [-12.55, 2.99, 17.71], [-12.07, 4.67, 17.88], [-12.08, 2.05, 19.11], [-12.56, 0.38, 19.28], [-15.03, 2.21, 19.31], [-14.3, 0.31, 19.43], [-11.8, 4.94, 20.7], [-12.56, 3.05, 20.83], [-10.06, 4.85, 20.87], [-14.57, 3.25, 21.05], [-14.57, 0.66, 22.23], [-10.07, 2.19, 22.38], [-12.59, 0.37, 22.49], [-11.8, 2.26, 22.53], [-14.21, 2.97, 23.89], [-1.15, 1.01, 24.71], [-12.42, 2.85, 24.03], [-12.25, 4.6, 24.26], [-1.2, 3.36, 38.28], [-1.2, 0.74, 38.28], [-14.38, 4.66, 37.05], [-14.38, 2.05, 36.93], [-1.2, 0.74, 35.59], [-1.2, 3.36, 35.59], [-14.38, 2.05, 34.24], [-14.38, 4.67, 34.2], [-1.2, 3.36, 32.84], [-1.2, 0.74, 32.84], [-14.38, 4.67, 31.44], [-14.38, 2.05, 31.44], [-1.2, 0.74, 30.08], [-1.19, 3.36, 30.06], [-14.4, 2.06, 28.68], [-14.38, 4.67, 28.65], [-1.12, 3.36, 27.15], [-1.17, 0.74, 27.27], [-13.99, 4.61, 25.46], [-14.2, 1.93, 25.78], [-4.96, 3.36, 38.28], [-4.96, 0.74, 38.28], [-3.08, 4.66, 37.05], [-3.08, 2.05, 36.93], [-4.97, 0.74, 35.59], [-4.97, 3.36, 35.59], [-3.08, 2.05, 34.24], [-3.08, 4.67, 34.2], [-4.97, 3.36, 32.84], [-4.97, 0.74, 32.84], [-3.08, 4.67, 31.44], [-3.08, 2.05, 31.44], [-4.96, 0.75, 30.04], [-4.97, 3.36, 30.07], [-3.02, 2.05, 28.59], [-3.06, 4.66, 28.7], [-4.98, 3.37, 27.33], [-4.97, 0.73, 27.24], [-2.99, 4.71, 26.01], [-3.18, 2.13, 25.85], [-8.73, 3.36, 38.28], [-8.73, 0.74, 38.28], [-6.85, 4.66, 37.05], [-6.85, 2.05, 36.93], [-8.73, 0.74, 35.59], [-8.73, 3.36, 35.59], [-6.85, 2.05, 34.24], [-6.85, 4.67, 34.2], [-8.73, 3.36, 32.84], [-8.73, 0.74, 32.84], [-6.85, 4.67, 31.44], [-6.85, 2.05, 31.44], [-8.74, 0.74, 30.06], [-8.74, 3.36, 30.07], [-6.9, 2.06, 28.66], [-6.88, 4.67, 28.7], [-8.75, 3.33, 27.21], [-8.78, 0.71, 27.14], [-6.84, 4.66, 25.99], [-6.77, 2.07, 25.91], [-12.49, 3.36, 38.28], [-12.49, 0.74, 38.28], [-10.61, 4.66, 37.05], [-10.61, 2.05, 36.93], [-12.49, 0.74, 35.59], [-12.49, 3.36, 35.59], [-10.61, 2.05, 34.24], [-10.61, 4.67, 34.2], [-12.49, 3.36, 32.84], [-12.49, 0.74, 32.84], [-10.61, 4.67, 31.44], [-10.61, 2.05, 31.44], [-12.49, 0.74, 30.05], [-12.49, 3.36, 30.05], [-10.6, 2.04, 28.62], [-10.6, 4.66, 28.64], [-12.53, 3.35, 27.3], [-12.48, 0.74, 27.29], [-10.91, 4.65, 25.8], [-10.74, 2.11, 25.66]], "largest_force_eV_per_A": 0.071}, "notes_on_the_results": {"warnings": ["The joined cell has rearranged, moving an atom of Zn in ZnSiN₂ by 2.0 Å, and another search could end elsewhere."]}, "run_times": ["structure search with the learned potential PET-MAD and D3 (224 atoms): 921 s on 16 vCPUs (AMD EPYC).", "r²SCAN+rVV10 potentials and edges of a bulk crystal in our DFT code (16 atoms): 5 s on 16 vCPUs (AMD EPYC).", "HSE06 band edges of a bulk crystal in our DFT code (16 atoms): 12 s on 16 vCPUs (Intel Xeon).", "r²SCAN+rVV10 relaxation of a slab in our DFT code, 7 runs (80 to 224 atoms): 93 to 1,669 s each on 16 vCPUs (AMD EPYC, Intel Xeon).", "r²SCAN+rVV10 single point of a slab in our DFT code, 3 runs (224 atoms): 264 to 321 s each on 60 vCPUs (Intel Xeon).", "r²SCAN+rVV10 single point of a slab in our DFT code, 4 runs (80 to 144 atoms): 57 to 105 s each on 16 vCPUs (AMD EPYC, Intel Xeon)."]}